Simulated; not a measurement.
{"material": "I-42m Cu₂HgGeS₄(110) on R-3m GeSb₂Te₄(0001)", "family": "junctions of semiconductors and insulators", "design": {"substrate": "GeSb2Te4", "film": "Cu2HgGeS4", "fit": 1}, "method": "One abrupt interface between two stoichiometric slabs in vacuum, at 0 K, with the film strained to the substrate. Indices are on the axes of each space group's standard setting. Each crystal was relaxed beforehand in r²SCAN+rVV10 in VASP. The learned potential PET-MAD ranked its faces and endings, and with D3 chose the arrangement, and but for magnetic metals and some other magnets set the film's thinning and inner displacements and each slab's far face, which DFT holds as they are. r²SCAN+rVV10 in our DFT code (PAW, 480 eV, dipole correction) relaxed up to 6 Å on each side of the interface, and the same atoms of each slab alone, for up to three pairs of endings. The values are those of the pair with the highest work of separation less the cost of its two cuts, which is the potential's less what the bare slabs gain in DFT. Band edges are those of the unstrained bulk crystals in HSE06, plus any spin–orbit shift, lined up by the atoms' potentials in each slab's middle, and followed to the interface along any field there. The spin–orbit shifts of GeSb₂Te₄ and Cu₂HgGeS₄ are HSE06's own, on that build. They're how far the whole zone's edges move, against the mean potential, when the coupling is turned on.", "check_against_measurements": {"summary": "The valence offsets were compared with published measurements on 103 pairs, whatever face was measured, and the conduction offsets on 40, many of them derived from measured gaps. They were 0.91 and 0.93 eV off (root mean square). Half of the valence offsets were within 0.38 eV, but 19 missed by over 1 eV, and the worst by 3.9 eV. Sorted afterwards, those with a face that is said to be made neutral by a partly filled plane, or with a warning of a field, did no better than predicting no change, and those with a gap of over 6 eV were about 1.2 eV off. The work and the dipole are unchecked. About a fifth of the library was added after this comparison: most of its magnets, ordered alloys and semimetals, every crystal of over 24 atoms, and those with Pr, Nd or a noble gas.", "properties": {"valence offset": {"bar": "missed, with a mean error in a change of 0.92 eV, against a bar of 0.35 and 1.76 for predicting no change", "least_change_taken_as_resolved": "0.95 eV"}, "conduction offset": {"bar": "missed, with a mean error in a change of 0.70 eV, against a bar of 0.35 and 1.42 for predicting no change", "least_change_taken_as_resolved": "0.95 eV"}}}, "known_limit": "Our DFT code often warns that a k-mesh, which is shifted off Γ, lacks the crystal's symmetry. For 107 bulk crystals with that warning, the HSE06 gaps were within 0.1 eV of VASP's. Its effect on the slabs is untested.", "warnings": ["GeSb₂Te₄ is a small ordered cell, which stands for a crystal whose mixed atoms are usually disordered. Its gap and band edges may differ from a random one's by a few tenths of an eV.", "Nothing tests how far the two crystals would react in time, or whether this interface could be grown. Other faces, endings or oxygen contents can give very different values."], "caution": "Some of these results are doubtful; see the notes after them.", "substrate": {"formula": "GeSb2Te4", "space_group": "R-3m", "lattice_lengths_A": [4.26, 4.26, 41.25], "face": "(0001)", "cells_in_the_ending": 1, "outer_planes_before_relaxing": "Te, Sb at 1.7 Å", "on_the_relaxed_bare_face": "each element's outermost atom lies at a depth of 0.0 Å for Te, 1.7 Å for Sb and 5.4 Å for Ge", "hse06_gap_eV": 0.12, "r2scan_rvv10_gap_without_spin_orbit_coupling_eV": 0.31, "spin_orbit_coupling_included": true, "bare_ionisation_energy_eV": 4.57, "bare_electron_affinity_eV": 4.45}, "film": {"formula": "Cu2HgGeS4", "space_group": "I-42m", "lattice_lengths_A": [5.491, 5.491, 10.44], "face": "(110)", "cells_in_the_ending": 1, "outer_planes_before_relaxing": "CuS, HgGeS₂ at 1.9 Å (the cut goes through a plane of Cu₂S₂, and leaves it partly filled, with CuS)", "on_the_relaxed_bare_face": "each element's outermost atom lies at a depth of 0.0 Å for S, 0.8 Å for Cu, 2.0 Å for Ge and 2.7 Å for Hg", "note": "The lattice lengths are the unstrained crystal's, and the bare levels the strained film's.", "hse06_gap_eV": 1.1, "r2scan_rvv10_gap_without_spin_orbit_coupling_eV": 0.31, "spin_orbit_coupling_included": true, "bare_ionisation_energy_eV": 6.18, "bare_electron_affinity_eV": 5.08}, "fit": "3 cells of Cu₂HgGeS₄(110) on 7 of GeSb₂Te₄(0001), with [1-10] along [10-10], in 110.0 Å² and 242 atoms; the film is strained by −4.8% and −5.0% in the plane and +4.5% along its normal", "values": {"valence_offset_eV": -0.85, "conduction_offset_eV": 0.13, "work_of_separation_J_per_m2": 0.34, "shortest_distance_across_A": 2.52, "interface_dipole_eV": 0.78, "alignment": "between types I and II, as the two conduction edges are nearly level"}, "standard_errors": {}, "definitions": {"valence_offset_eV": "The film's valence edge less the substrate's.", "conduction_offset_eV": "The film's conduction edge less the substrate's.", "work_of_separation_J_per_m2": "The energy to part the interface into two relaxed slabs, with the film still strained.", "shortest_distance_across_A": "The shortest distance between an atom of the substrate and one of the film.", "interface_dipole_eV": "How far joining raises the film's levels against the substrate's, from where a common vacuum level puts them."}, "search": ["the learned potential PET-MAD, with D3's dispersion, relaxed 32 placings, and has a work of separation of 0.35 J/m² for this one", "GeSb₂Te₄ ends, before relaxing and in one cell of its face, in Te, Sb at 1.7 Å", "Cu₂HgGeS₄ ends, before relaxing and in one cell of its face, in CuS, HgGeS₂ at 1.9 Å (the cut goes through a plane of Cu₂S₂, and leaves it partly filled, with CuS)"], "other_endings": [], "bonding": "shortest distance across 2.52 Å (Cu–Te, the film's atom first); contacts within 1.17 times their covalent radii and 0.7 Å of both atoms' shortest: Cu–Te 2.7 per nm² at 2.52–2.57 Å", "structure": {"cell_A": [[0.0, 7.378, 0.0], [-14.909, -3.689, 0.0], [0.0, 0.0, 64.8]], "symbols": "Te Sb Te Ge Te Sb Te Te Sb Te Ge Te Sb Te Te Sb Te Ge Te Sb Te Te Sb Te Ge Te Sb Te Te Sb Te Ge Te Sb Te Te Sb Te Ge Te Sb Te Te Sb Te Ge Te Sb Te Te Sb Te Ge Te Sb Te Te Sb Te Ge Te Sb Te Te Sb Te Ge Te Sb Te Te Sb Te Ge Te Sb Te Te Sb Te Ge Te Sb Te Te Sb Te Ge Te Sb Te Te Sb Te Ge Te Sb Te Cu S Hg Ge S S S Cu Cu S Hg Ge S S S Cu Cu S Hg Ge S S S Cu Cu S Hg Ge S S S Cu Cu S Hg Ge S S S Cu Cu S Hg Ge S S S Cu Cu S Hg Ge S S S Cu Cu S Hg Ge S S S Cu Cu S Hg Ge S S S Cu Cu S Hg Ge S S S Cu Cu S Hg Ge S S S Cu Cu S Hg Ge S S S Cu Cu S Hg Ge S S S Cu Cu S Hg Ge S S S Cu Cu S Hg Ge S S S Cu Cu S Hg Ge S S S Cu Cu S Hg Ge S S S Cu Cu S Hg Ge S S S Cu", "substrate_atoms": 98, "positions_from_the_learned_potential_A": [[-12.78, 2.46, 6.8], [-10.64, 1.23, 8.5], [-12.78, 0.0, 10.51], [-12.78, 2.46, 12.16], [-10.65, 1.23, 13.85], [-10.65, 3.69, 15.86], [-12.78, 2.46, 17.56], [-10.65, 1.23, 20.51], [-12.78, 0.0, 22.21], [-12.78, 2.46, 24.22], [-10.65, 1.23, 25.91], [-10.65, 3.69, 27.47], [-12.72, 2.54, 29.59], [-10.64, 1.11, 31.22], [-8.52, 2.46, 6.8], [-6.38, 1.23, 8.5], [-8.52, 0.0, 10.51], [-8.52, 2.46, 12.16], [-6.39, 1.23, 13.85], [-6.39, 3.69, 15.86], [-8.52, 2.46, 17.56], [-6.39, 1.23, 20.51], [-8.52, 0.0, 22.21], [-8.52, 2.46, 24.22], [-6.39, 1.23, 25.91], [-6.4, 3.71, 27.57], [-8.52, 2.42, 29.55], [-6.47, 1.31, 31.27], [-10.65, -1.23, 6.8], [-8.51, 4.92, 8.5], [-10.65, 3.69, 10.51], [-10.65, -1.23, 12.16], [-8.52, 4.92, 13.85], [-8.52, -0.0, 15.86], [-10.65, -1.23, 17.56], [-8.52, 4.92, 20.51], [-10.65, 3.69, 22.21], [-10.65, -1.23, 24.22], [-8.52, 4.92, 25.91], [-8.51, 0.0, 27.58], [-10.64, -1.24, 29.56], [-8.48, 4.97, 31.27], [-4.26, 2.46, 6.8], [-2.12, 1.23, 8.5], [-4.26, 0.0, 10.51], [-4.26, 2.46, 12.16], [-2.13, 1.23, 13.85], [-2.13, 3.69, 15.86], [-4.26, 2.46, 17.56], [-2.13, 1.23, 20.51], [-4.26, 0.0, 22.21], [-4.26, 2.46, 24.22], [-2.13, 1.23, 25.91], [-2.14, 3.68, 27.54], [-4.29, 2.44, 29.58], [-2.37, 1.13, 31.44], [-6.39, -1.23, 6.8], [-4.25, 4.92, 8.5], [-6.39, 3.69, 10.51], [-6.39, -1.23, 12.16], [-4.26, 4.92, 13.85], [-4.26, -0.0, 15.86], [-6.39, -1.23, 17.56], [-4.26, 4.92, 20.51], [-6.39, 3.69, 22.21], [-6.39, -1.23, 24.22], [-4.26, 4.92, 25.91], [-4.24, -0.04, 27.57], [-6.34, -1.19, 29.59], [-4.23, 4.83, 31.25], [-14.91, -1.23, 6.8], [-12.77, -2.46, 8.5], [-14.91, -3.69, 10.51], [-14.91, -1.23, 12.16], [-12.78, -2.46, 13.85], [-12.78, -0.0, 15.86], [-14.91, -1.23, 17.56], [-12.78, -2.46, 20.51], [-14.91, -3.69, 22.21], [-14.91, -1.23, 24.22], [-12.78, -2.46, 25.91], [-12.84, -0.03, 27.65], [-14.81, -1.18, 29.63], [-12.75, -2.42, 31.32], [-2.13, 6.15, 6.8], [-14.9, 1.23, 8.5], [-2.13, 3.69, 10.51], [-2.13, 6.15, 12.16], [-0.0, 4.92, 13.85], [-0.0, 7.38, 15.86], [-2.13, 6.15, 17.56], [-0.0, 4.92, 20.51], [-2.13, 3.69, 22.21], [-2.13, 6.15, 24.22], [-0.0, 4.92, 25.91], [-14.9, -3.65, 27.59], [-2.22, 6.19, 29.6], [-14.77, 1.38, 31.29], [-14.36, -3.01, 57.22], [-0.86, 6.71, 58.0], [-11.95, 2.96, 55.3], [-11.72, -0.48, 56.05], [-13.11, -2.22, 55.73], [-13.28, 1.1, 56.03], [-0.57, 6.86, 54.1], [-9.07, 5.11, 53.9], [-9.21, 1.28, 53.74], [-10.3, 3.24, 53.52], [-11.61, -0.47, 51.77], [-11.68, 3.21, 51.78], [-13.11, 1.53, 51.78], [-13.1, -2.48, 51.78], [-10.39, 3.21, 49.96], [-14.11, -2.32, 49.76], [-9.13, 5.05, 49.75], [-0.44, 6.9, 49.53], [-11.61, 3.22, 47.72], [-11.68, -0.48, 47.72], [-13.11, -2.16, 47.73], [-13.1, 1.21, 47.72], [-0.45, 6.9, 45.91], [-9.14, 5.06, 45.7], [-14.1, -2.33, 45.69], [-10.38, 3.21, 45.48], [-11.61, -0.47, 43.66], [-11.68, 3.21, 43.67], [-13.11, 1.53, 43.67], [-13.1, -2.48, 43.67], [-10.39, 3.21, 41.85], [-14.11, -2.32, 41.64], [-9.13, 5.05, 41.64], [-0.44, 6.9, 41.42], [-11.61, 3.22, 39.6], [-11.68, -0.48, 39.61], [-13.11, -2.16, 39.61], [-13.1, 1.21, 39.61], [-0.39, 6.91, 37.84], [-9.18, 5.01, 37.61], [-9.0, 1.4, 37.46], [-10.43, 3.17, 37.37], [-11.99, -0.59, 36.06], [-11.7, 3.23, 35.51], [-13.18, 1.53, 35.52], [-13.23, -2.56, 35.41], [-10.6, 3.08, 33.67], [-14.28, 0.88, 33.76], [-9.39, 0.68, 57.22], [-10.8, -0.67, 58.0], [-6.98, -0.72, 55.3], [-6.75, 3.21, 56.05], [-8.14, 1.47, 55.73], [-8.31, 4.79, 56.03], [-10.51, -0.52, 54.1], [-4.1, 1.42, 53.9], [-4.24, 4.97, 53.74], [-5.33, -0.45, 53.52], [-6.64, 3.22, 51.77], [-6.71, -0.48, 51.78], [-8.14, 5.22, 51.78], [-8.13, 1.21, 51.78], [-5.42, -0.48, 49.96], [-9.14, 1.37, 49.76], [-4.16, 1.36, 49.75], [-10.38, -0.48, 49.53], [-6.64, -0.47, 47.72], [-6.71, 3.21, 47.72], [-8.14, 1.53, 47.73], [-8.13, 4.89, 47.72], [-10.39, -0.48, 45.91], [-4.17, 1.37, 45.7], [-9.13, 1.36, 45.69], [-5.41, -0.48, 45.48], [-6.64, 3.22, 43.66], [-6.71, -0.48, 43.67], [-8.14, 5.22, 43.67], [-8.13, 1.21, 43.67], [-5.42, -0.48, 41.85], [-9.14, 1.37, 41.64], [-4.16, 1.36, 41.64], [-10.38, -0.48, 41.42], [-6.64, -0.47, 39.6], [-6.71, 3.21, 39.61], [-8.14, 1.53, 39.61], [-8.13, 4.89, 39.61], [-10.31, -0.43, 37.85], [-4.21, 1.3, 37.6], [-4.04, 5.06, 37.47], [-5.46, -0.55, 37.38], [-7.01, 3.17, 36.05], [-6.65, -0.44, 35.48], [-8.19, 5.3, 35.57], [-8.18, 1.17, 35.34], [-5.49, -0.84, 33.71], [-9.12, 4.64, 33.71], [-4.42, 4.36, 57.22], [-5.83, 3.02, 58.0], [-2.01, 2.96, 55.3], [-1.78, 6.9, 56.05], [-3.17, 5.16, 55.73], [-3.34, 1.1, 56.03], [-5.54, 3.17, 54.1], [-14.04, 1.42, 53.9], [-14.18, -2.41, 53.74], [-0.36, 3.24, 53.52], [-1.67, 6.91, 51.77], [-1.74, 3.21, 51.78], [-3.17, 1.53, 51.78], [-3.16, 4.89, 51.78], [-0.45, 3.21, 49.96], [-4.17, 5.06, 49.76], [-14.1, 1.36, 49.75], [-5.41, 3.21, 49.53], [-1.67, 3.22, 47.72], [-1.74, 6.9, 47.72], [-3.17, 5.22, 47.73], [-3.16, 1.21, 47.72], [-5.42, 3.21, 45.91], [-14.11, 1.37, 45.7], [-4.16, 5.05, 45.69], [-0.44, 3.21, 45.48], [-1.67, 6.91, 43.66], [-1.74, 3.21, 43.67], [-3.17, 1.53, 43.67], [-3.16, 4.89, 43.67], [-0.45, 3.21, 41.85], [-4.17, 5.06, 41.64], [-14.1, 1.36, 41.64], [-5.41, 3.21, 41.42], [-1.67, 3.22, 39.6], [-1.74, 6.9, 39.61], [-3.17, 5.22, 39.61], [-3.16, 1.21, 39.61], [-5.34, 3.22, 37.85], [-14.13, 1.31, 37.58], [-14.03, -2.31, 37.52], [-0.51, 3.16, 37.39], [-2.06, 6.77, 36.04], [-1.76, 3.11, 35.51], [-3.31, 1.48, 35.51], [-3.24, 4.76, 35.36], [-0.56, 2.74, 33.77], [-3.86, 0.62, 33.49]], "relaxed_positions_A": [[-12.78, 2.46, 6.8], [-10.64, 1.23, 8.5], [-12.78, 0.0, 10.51], [-12.78, 2.46, 12.16], [-10.65, 1.23, 13.85], [-10.65, 3.69, 15.86], [-12.78, 2.46, 17.56], [-10.65, 1.23, 20.51], [-12.78, 0.0, 22.21], [-12.78, 2.46, 24.22], [-10.65, 1.23, 25.91], [-10.64, 3.69, 27.48], [-12.72, 2.55, 29.6], [-10.64, 1.13, 31.25], [-8.52, 2.46, 6.8], [-6.38, 1.23, 8.5], [-8.52, 0.0, 10.51], [-8.52, 2.46, 12.16], [-6.39, 1.23, 13.85], [-6.39, 3.69, 15.86], [-8.52, 2.46, 17.56], [-6.39, 1.23, 20.51], [-8.52, 0.0, 22.21], [-8.52, 2.46, 24.22], [-6.39, 1.23, 25.91], [-6.4, 3.7, 27.58], [-8.51, 2.43, 29.56], [-6.46, 1.31, 31.29], [-10.65, -1.23, 6.8], [-8.51, 4.92, 8.5], [-10.65, 3.69, 10.51], [-10.65, -1.23, 12.16], [-8.52, 4.92, 13.85], [-8.52, 0.0, 15.86], [-10.65, -1.23, 17.56], [-8.52, 4.92, 20.51], [-10.65, 3.69, 22.21], [-10.65, -1.23, 24.22], [-8.52, 4.92, 25.91], [-8.51, 0.0, 27.6], [-10.65, -1.23, 29.59], [-8.47, 4.96, 31.28], [-4.26, 2.46, 6.8], [-2.12, 1.23, 8.5], [-4.26, 0.0, 10.51], [-4.26, 2.46, 12.16], [-2.13, 1.23, 13.85], [-2.13, 3.69, 15.86], [-4.26, 2.46, 17.56], [-2.13, 1.23, 20.51], [-4.26, 0.0, 22.21], [-4.26, 2.46, 24.22], [-2.13, 1.23, 25.91], [-2.14, 3.68, 27.57], [-4.29, 2.45, 29.6], [-2.36, 1.13, 31.45], [-6.39, -1.23, 6.8], [-4.25, 4.92, 8.5], [-6.39, 3.69, 10.51], [-6.39, -1.23, 12.16], [-4.26, 4.92, 13.85], [-4.26, 0.0, 15.86], [-6.39, -1.23, 17.56], [-4.26, 4.92, 20.51], [-6.39, 3.69, 22.21], [-6.39, -1.23, 24.22], [-4.26, 4.92, 25.91], [-4.24, -0.03, 27.59], [-6.33, -1.2, 29.61], [-4.22, 4.85, 31.28], [-14.91, -1.23, 6.8], [-12.77, -2.46, 8.5], [-14.91, -3.69, 10.51], [-14.91, -1.23, 12.16], [-12.78, -2.46, 13.85], [-12.78, 0.0, 15.86], [-14.91, -1.23, 17.56], [-12.78, -2.46, 20.51], [-14.91, -3.69, 22.21], [-14.91, -1.23, 24.22], [-12.78, -2.46, 25.91], [-12.84, -0.02, 27.67], [-14.8, -1.17, 29.62], [-12.75, -2.41, 31.34], [-2.13, 6.15, 6.8], [-14.9, 1.23, 8.5], [-2.13, 3.69, 10.51], [-2.13, 6.15, 12.16], [0.0, 4.92, 13.85], [0.0, 7.38, 15.86], [-2.13, 6.15, 17.56], [0.0, 4.92, 20.51], [-2.13, 3.69, 22.21], [-2.13, 6.15, 24.22], [0.0, 4.92, 25.91], [-14.9, -3.64, 27.62], [-2.23, 6.2, 29.61], [-14.78, 1.4, 31.29], [-14.37, -3.01, 57.24], [-0.87, 6.71, 58.02], [-11.96, 2.97, 55.31], [-11.73, -0.48, 56.07], [-13.12, -2.22, 55.74], [-13.29, 1.11, 56.04], [-0.58, 6.86, 54.12], [-9.08, 5.11, 53.91], [-9.22, 1.28, 53.76], [-10.3, 3.24, 53.53], [-11.62, -0.47, 51.79], [-11.69, 3.21, 51.79], [-13.12, 1.54, 51.8], [-13.11, -2.48, 51.8], [-10.4, 3.21, 49.98], [-14.11, -2.32, 49.77], [-9.14, 5.05, 49.77], [-0.45, 6.9, 49.55], [-11.62, 3.22, 47.73], [-11.69, -0.48, 47.74], [-13.12, -2.15, 47.74], [-13.11, 1.21, 47.74], [-0.46, 6.9, 45.92], [-9.15, 5.06, 45.72], [-14.11, -2.32, 45.71], [-10.39, 3.21, 45.49], [-11.62, -0.47, 43.68], [-11.69, 3.21, 43.68], [-13.12, 1.54, 43.69], [-13.11, -2.48, 43.68], [-10.4, 3.21, 41.87], [-14.11, -2.32, 41.66], [-9.14, 5.05, 41.65], [-0.45, 6.9, 41.44], [-11.62, 3.22, 39.62], [-11.69, -0.48, 39.63], [-13.12, -2.15, 39.63], [-13.11, 1.21, 39.63], [-0.4, 6.9, 37.84], [-9.18, 5.02, 37.61], [-9.02, 1.39, 37.48], [-10.43, 3.16, 37.38], [-12.0, -0.59, 36.06], [-11.68, 3.24, 35.51], [-13.18, 1.54, 35.51], [-13.24, -2.57, 35.44], [-10.59, 3.12, 33.67], [-14.28, 0.91, 33.74], [-9.4, 0.68, 57.24], [-10.81, -0.67, 58.02], [-6.99, -0.72, 55.31], [-6.76, 3.21, 56.07], [-8.15, 1.47, 55.74], [-8.32, 4.79, 56.04], [-10.52, -0.51, 54.12], [-4.11, 1.42, 53.91], [-4.25, 4.97, 53.76], [-5.34, -0.45, 53.53], [-6.65, 3.22, 51.79], [-6.72, -0.48, 51.79], [-8.15, 5.22, 51.8], [-8.14, 1.21, 51.8], [-5.43, -0.48, 49.98], [-9.15, 1.37, 49.77], [-4.17, 1.36, 49.77], [-10.39, -0.48, 49.55], [-6.65, -0.47, 47.73], [-6.72, 3.21, 47.74], [-8.15, 1.54, 47.74], [-8.14, 4.9, 47.74], [-10.4, -0.48, 45.92], [-4.18, 1.37, 45.72], [-9.14, 1.36, 45.71], [-5.42, -0.48, 45.49], [-6.65, 3.22, 43.68], [-6.72, -0.48, 43.68], [-8.15, 5.22, 43.69], [-8.14, 1.21, 43.68], [-5.43, -0.48, 41.87], [-9.15, 1.37, 41.66], [-4.17, 1.36, 41.65], [-10.39, -0.48, 41.44], [-6.65, -0.47, 39.62], [-6.72, 3.21, 39.63], [-8.15, 1.54, 39.63], [-8.14, 4.9, 39.63], [-10.32, -0.44, 37.85], [-4.2, 1.3, 37.6], [-4.05, 5.05, 37.48], [-5.46, -0.55, 37.4], [-7.02, 3.17, 36.03], [-6.64, -0.44, 35.49], [-8.19, 5.31, 35.58], [-8.18, 1.16, 35.37], [-5.48, -0.81, 33.71], [-9.07, 4.65, 33.71], [-4.43, 4.37, 57.24], [-5.84, 3.02, 58.02], [-2.02, 2.97, 55.31], [-1.79, 6.9, 56.07], [-3.18, 5.16, 55.74], [-3.35, 1.11, 56.04], [-5.55, 3.18, 54.12], [-14.05, 1.42, 53.91], [-14.19, -2.41, 53.76], [-0.37, 3.24, 53.53], [-1.68, 6.91, 51.79], [-1.75, 3.21, 51.79], [-3.18, 1.54, 51.8], [-3.17, 4.9, 51.8], [-0.46, 3.21, 49.98], [-4.18, 5.06, 49.77], [-14.11, 1.36, 49.77], [-5.42, 3.21, 49.55], [-1.68, 3.22, 47.73], [-1.75, 6.9, 47.74], [-3.18, 5.22, 47.74], [-3.17, 1.21, 47.74], [-5.43, 3.21, 45.92], [-14.11, 1.37, 45.72], [-4.17, 5.05, 45.71], [-0.45, 3.21, 45.49], [-1.68, 6.91, 43.68], [-1.75, 3.21, 43.68], [-3.18, 1.54, 43.69], [-3.17, 4.9, 43.68], [-0.46, 3.21, 41.87], [-4.18, 5.06, 41.66], [-14.11, 1.36, 41.65], [-5.42, 3.21, 41.44], [-1.68, 3.22, 39.62], [-1.75, 6.9, 39.63], [-3.18, 5.22, 39.63], [-3.17, 1.21, 39.63], [-5.35, 3.22, 37.86], [-14.12, 1.31, 37.58], [-14.04, -2.32, 37.54], [-0.51, 3.16, 37.41], [-2.07, 6.78, 36.04], [-1.74, 3.12, 35.52], [-3.3, 1.51, 35.51], [-3.23, 4.75, 35.38], [-0.56, 2.77, 33.77], [-3.83, 0.63, 33.51]], "largest_force_eV_per_A": 0.023}, "notes_on_the_results": {"warnings": ["Spin–orbit coupling may close or invert GeSb₂Te₄'s gap, so its edges may be out by a few tenths of an eV.", "Cu₂HgGeS₄'s bare levels, and so the dipole, are those of its partly filled plane, and may be far from a real surface's. So may the line-up, where the crystals hardly bond.", "The comparison with measurements had no search of the whole zone, and took every spin–orbit shift from r²SCAN, so it doesn't test how the edges of GeSb₂Te₄ and Cu₂HgGeS₄ are found here."]}, "run_times": ["structure search with the learned potential PET-MAD and D3 (242 atoms): 294 s on 16 vCPUs (Intel Xeon).", "r²SCAN+rVV10 potentials and edges of a bulk crystal in our DFT code, 2 runs (7 to 8 atoms): 6 to 18 s each on 16 vCPUs (AMD EPYC, Intel Xeon).", "HSE06 band edges of a bulk crystal in our DFT code, 2 runs (7 to 8 atoms): 14 to 31 s each on 16 vCPUs (AMD EPYC).", "r²SCAN+rVV10 relaxation of a slab in our DFT code, 3 runs (98 to 242 atoms): 36 to 762 s each on 16 vCPUs (AMD EPYC).", "r²SCAN+rVV10 single point of a slab in our DFT code (242 atoms): 488 s on 60 vCPUs (AMD EPYC).", "r²SCAN+rVV10 single point of a slab in our DFT code, 2 runs (98 to 144 atoms): 78 to 195 s each on 16 vCPUs (AMD EPYC).", "HSE06 band edges of GeSb₂Te₄, at listed points and over the zone, in our DFT code (7 atoms): 35 s on 16 vCPUs (Intel Xeon).", "HSE06 band edges of GeSb₂Te₄ over the zone, without and with spin–orbit coupling, each started from r²SCAN, in our DFT code (7 atoms): 131 s on 16 vCPUs (Intel Xeon).", "HSE06 band edges of Cu₂HgGeS₄, at listed points and over the zone, in our DFT code (8 atoms): 17 s on 16 vCPUs (AMD EPYC).", "HSE06 band edges of Cu₂HgGeS₄ over the zone, without and with spin–orbit coupling, each started from r²SCAN, in our DFT code (8 atoms): 95 s on 16 vCPUs (Intel Xeon)."]}